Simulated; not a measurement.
{"material": "I4/mmm Ca₂ZnN₂(001) on F-43m ZnSe(100)", "family": "junctions of semiconductors and insulators", "design": {"substrate": "ZnSe", "film": "Ca2ZnN2", "fit": 1}, "method": "One abrupt interface between two stoichiometric slabs in vacuum, at 0 K, with the film strained to the substrate. Indices are on the axes of each space group's standard setting. Each crystal was relaxed beforehand in r²SCAN+rVV10 in VASP. The learned potential PET-MAD ranked its faces and endings, and with D3 chose the arrangement, and but for magnetic metals and some other magnets set the film's thinning and inner displacements and each slab's far face, which DFT holds as they are. r²SCAN+rVV10 in our DFT code (PAW, 480 eV, dipole correction) relaxed up to 6 Å on each side of the interface, and the same atoms of each slab alone, for up to three pairs of endings. The values are those of the pair with the highest work of separation less the cost of its two cuts, which is the potential's less what the bare slabs gain in DFT. Band edges are those of the unstrained bulk crystals in HSE06, plus any spin–orbit shift from r²SCAN in VASP, lined up by the atoms' potentials in each slab's middle, and followed to the interface along any field there.", "check_against_measurements": {"summary": "The valence offsets were compared with published measurements on 103 pairs, whatever face was measured, and the conduction offsets on 40, many of them derived from measured gaps. They were 0.91 and 0.93 eV off (root mean square). Half of the valence offsets were within 0.38 eV, but 19 missed by over 1 eV, and the worst by 3.9 eV. Sorted afterwards, those with a face that is said to be made neutral by a partly filled plane, or with a warning of a field, did no better than predicting no change, and those with a gap of over 6 eV were about 1.2 eV off. The work and the dipole are unchecked. About a fifth of the library was added after this comparison: most of its magnets, ordered alloys and semimetals, every crystal of over 24 atoms, and those with Pr, Nd or a noble gas.", "properties": {"valence offset": {"bar": "missed, with a mean error in a change of 0.92 eV, against a bar of 0.35 and 1.76 for predicting no change", "least_change_taken_as_resolved": "0.95 eV"}, "conduction offset": {"bar": "missed, with a mean error in a change of 0.70 eV, against a bar of 0.35 and 1.42 for predicting no change", "least_change_taken_as_resolved": "0.95 eV"}}}, "known_limit": "Our DFT code often warns that a k-mesh, which is shifted off Γ, lacks the crystal's symmetry. For 107 bulk crystals with that warning, the HSE06 gaps were within 0.1 eV of VASP's. Its effect on the slabs is untested.", "warnings": ["Nothing tests how far the two crystals would react in time, or whether this interface could be grown. Other faces, endings or oxygen contents can give very different values."], "caution": "Some of these results are doubtful; see the notes after them.", "substrate": {"formula": "ZnSe", "space_group": "F-43m", "lattice_lengths_A": [5.645, 5.645, 5.645], "face": "(100)", "cells_in_the_ending": 2, "outer_planes_before_relaxing": "Zn, Se₂ at 1.4 Å, Zn₂ at 2.8 Å", "on_the_relaxed_bare_face": "each element's outermost atom lies at a depth of 0.0 Å for Zn and 0.1 Å for Se", "hse06_gap_eV": 2.34, "r2scan_rvv10_gap_without_spin_orbit_coupling_eV": 1.87, "spin_orbit_coupling_included": true, "bare_ionisation_energy_eV": 5.84, "bare_electron_affinity_eV": 3.5}, "film": {"formula": "Ca2ZnN2", "space_group": "I4/mmm", "lattice_lengths_A": [3.563, 3.563, 12.53], "face": "(001)", "cells_in_the_ending": 1, "outer_planes_before_relaxing": "CaN, Zn at 2.0 Å", "on_the_relaxed_bare_face": "each element's outermost atom lies at a depth of 0.0 Å for Ca, 0.2 Å for N and 2.0 Å for Zn", "note": "The lattice lengths are the unstrained crystal's, and the bare levels the strained film's.", "hse06_gap_eV": 1.6, "r2scan_rvv10_gap_without_spin_orbit_coupling_eV": 0.94, "spin_orbit_coupling_included": true, "bare_ionisation_energy_eV": 2.55, "bare_electron_affinity_eV": 0.95}, "fit": "5 cells of Ca₂ZnN₂(001) on 4 of ZnSe(100), with [120] along [01-1], in 63.7 Å² and 156 atoms; the film is strained by +0.2% and +0.2% in the plane and −0.1% along its normal", "values": {"valence_offset_eV": 0.78, "conduction_offset_eV": 0.03, "work_of_separation_J_per_m2": 1.09, "shortest_distance_across_A": 1.93, "interface_dipole_eV": -2.52, "alignment": "between types I and II, as the two conduction edges are nearly level"}, "standard_errors": {}, "definitions": {"valence_offset_eV": "The film's valence edge less the substrate's.", "conduction_offset_eV": "The film's conduction edge less the substrate's.", "work_of_separation_J_per_m2": "The energy to part the interface into two relaxed slabs, with the film still strained.", "shortest_distance_across_A": "The shortest distance between an atom of the substrate and one of the film.", "interface_dipole_eV": "How far joining raises the film's levels against the substrate's, from where a common vacuum level puts them."}, "search": ["the learned potential PET-MAD, with D3's dispersion, relaxed 32 placings of 2 pairs of endings, and has a work of separation of 1.12 J/m² for this one", "ZnSe(100) is made neutral by a partly filled outer plane, and ends, before relaxing and in 2 cells of its face, in Zn, Se₂ at 1.4 Å, Zn₂ at 2.8 Å", "Ca₂ZnN₂ ends, before relaxing and in one cell of its face, in CaN, Zn at 2.0 Å"], "other_endings": ["in the same DFT with ZnSe ending in Se, Zn₂ at 1.4 Å, Se₂ at 2.8 Å, which ranks 0.96 J/m² behind: valence offset +2.07 eV, conduction offset +1.33 eV, dipole −2.62 eV and work of separation 0.43 J/m², with a bare ionisation energy of 7.24 eV for ZnSe and Ca–Se nearest across (its joined cell's furthest atom, of Zn, moved 0.57 Å; less sure, for charge in r²SCAN's own bands)"], "bonding": "shortest distance across 1.93 Å (N–Zn, the film's atom first); contacts within 1.17 times their covalent radii and 0.7 Å of both atoms' shortest: N–Zn 3.1 per nm² at 1.93 Å, Ca–Se 9.4 per nm² at 2.91–3.36 Å", "structure": {"cell_A": [[0.0, 7.983, 0.0], [-7.983, 0.0, 0.0], [0.0, 0.0, 56.0]], "symbols": "Zn Se Se Zn Zn Se Se Zn Zn Se Se Zn Zn Se Se Zn Zn Se Se Zn Zn Se Se Zn Zn Se Se Zn Zn Se Se Zn Zn Se Se Zn Zn Se Se Zn Zn Se Se Zn Zn Se Se Zn Zn Se Se Zn Zn Se Se Zn Ca N Zn N Ca Ca N Zn N Ca Ca N Zn N Ca Ca N Zn N Ca Ca N Zn N Ca Ca N Zn N Ca Ca N Zn N Ca Ca N Zn N Ca Ca N Zn N Ca Ca N Zn N Ca Ca N Zn N Ca Ca N Zn N Ca Ca N Zn N Ca Ca N Zn N Ca Ca N Zn N Ca Ca N Zn N Ca Ca N Zn N Ca Ca N Zn N Ca Ca N Zn N Ca Ca N Zn N Ca", "substrate_atoms": 56, "positions_from_the_learned_potential_A": [[-5.99, 2.0, 6.6], [-0.25, 2.0, 6.72], [-7.75, 5.99, 6.72], [-4.0, 3.99, 8.18], [-0.0, 3.99, 8.19], [-5.99, 3.98, 9.61], [-2.0, 4.0, 9.61], [-5.99, 2.0, 11.03], [-5.99, 5.99, 11.03], [-0.0, 2.0, 12.44], [-0.0, 5.99, 12.44], [-3.99, 3.99, 13.85], [0.0, 3.99, 13.85], [-5.99, 3.99, 15.26], [-2.0, 3.99, 15.26], [-2.0, 5.99, 16.67], [-2.0, 2.0, 16.67], [0.0, 2.0, 18.08], [0.0, 5.99, 18.08], [-4.01, 3.99, 19.48], [-7.95, 3.98, 19.49], [-5.98, 3.96, 20.96], [-1.99, 3.95, 20.84], [-1.99, 5.98, 22.14], [-1.99, 1.99, 22.3], [-0.08, 2.17, 23.85], [-0.06, 6.31, 23.63], [-0.82, 4.34, 24.72], [-2.0, 5.99, 6.6], [-4.24, 5.99, 6.72], [-3.75, 2.0, 6.72], [-0.0, 7.98, 8.18], [-4.0, 0.0, 8.19], [-2.0, 7.97, 9.61], [-5.99, 0.01, 9.61], [-2.0, 5.99, 11.03], [-2.0, 2.0, 11.03], [-3.99, 5.99, 12.44], [-3.99, 2.0, 12.44], [0.0, 0.0, 13.85], [-3.99, 0.0, 13.85], [-2.0, 7.98, 15.26], [-5.99, 0.0, 15.26], [-5.99, 2.0, 16.67], [-5.99, 5.99, 16.67], [-3.99, 5.99, 18.08], [-3.99, 2.0, 18.08], [-7.96, 0.0, 19.49], [-4.02, 0.01, 19.48], [-2.0, 0.03, 20.84], [-5.99, 0.03, 20.95], [-5.98, 1.99, 22.45], [-5.99, 5.98, 22.31], [-3.92, 5.65, 23.63], [-3.9, 1.82, 23.85], [-3.17, 7.62, 24.71], [-1.19, 4.37, 49.4], [-6.78, 3.57, 49.16], [-6.78, 3.57, 47.34], [-6.78, 3.57, 45.52], [-1.2, 4.37, 45.31], [-6.78, 3.57, 43.15], [-4.39, 2.77, 42.94], [-1.2, 4.37, 41.11], [-1.2, 4.37, 39.29], [-6.78, 3.57, 39.07], [-1.2, 4.37, 36.89], [-6.78, 3.57, 36.68], [-6.78, 3.57, 34.85], [-6.79, 3.57, 33.02], [-1.2, 4.37, 32.81], [-6.78, 3.57, 30.66], [-4.38, 2.77, 30.54], [-1.19, 4.37, 28.44], [-1.22, 4.37, 26.59], [-6.65, 3.49, 26.53], [-5.98, 5.96, 49.4], [-3.59, 5.17, 49.16], [-3.59, 5.17, 47.34], [-3.59, 5.16, 45.52], [-5.98, 5.96, 45.31], [-3.59, 5.17, 43.15], [-1.2, 4.37, 42.94], [-5.99, 5.96, 41.11], [-5.99, 5.96, 39.29], [-3.59, 5.17, 39.07], [-5.99, 5.96, 36.89], [-3.59, 5.17, 36.68], [-3.59, 5.17, 34.85], [-3.59, 5.16, 33.02], [-5.99, 5.96, 32.81], [-3.6, 5.16, 30.62], [-1.2, 4.36, 30.27], [-5.99, 5.97, 28.68], [-6.0, 5.98, 26.88], [-3.72, 5.09, 26.47], [-7.58, 1.17, 49.4], [-5.19, 0.38, 49.16], [-5.19, 0.38, 47.34], [-5.19, 0.37, 45.52], [-7.58, 1.17, 45.31], [-5.19, 0.38, 43.15], [-2.79, 7.56, 42.94], [-7.58, 1.17, 41.11], [-7.58, 1.17, 39.29], [-5.19, 0.38, 39.07], [-7.58, 1.17, 36.89], [-5.19, 0.38, 36.68], [-5.19, 0.38, 34.85], [-5.19, 0.38, 33.02], [-7.58, 1.17, 32.81], [-5.19, 0.37, 30.66], [-2.79, 7.56, 30.26], [-7.59, 1.19, 28.74], [-7.59, 1.2, 26.95], [-5.34, 0.46, 26.52], [-4.38, 2.77, 49.4], [-1.99, 1.97, 49.16], [-1.99, 1.97, 47.34], [-1.99, 1.97, 45.52], [-4.39, 2.77, 45.31], [-1.99, 1.97, 43.15], [-7.58, 1.17, 42.94], [-4.39, 2.77, 41.11], [-4.39, 2.77, 39.29], [-1.99, 1.97, 39.07], [-4.39, 2.77, 36.89], [-2.0, 1.97, 36.68], [-2.0, 1.97, 34.85], [-2.0, 1.97, 33.02], [-4.39, 2.77, 32.81], [-2.0, 1.97, 30.63], [-7.59, 1.17, 30.54], [-4.39, 2.76, 28.74], [-4.4, 2.76, 26.95], [-2.0, 1.98, 26.39], [-2.79, 7.56, 49.4], [-0.4, 6.76, 49.16], [-0.4, 6.76, 47.34], [-0.4, 6.76, 45.52], [-2.79, 7.56, 45.31], [-0.4, 6.76, 43.15], [-5.99, 5.96, 42.94], [-2.79, 7.56, 41.11], [-2.79, 7.56, 39.29], [-0.4, 6.76, 39.07], [-2.79, 7.56, 36.89], [-0.4, 6.76, 36.68], [-0.4, 6.76, 34.85], [-0.4, 6.76, 33.02], [-2.79, 7.56, 32.81], [-0.39, 6.76, 30.62], [-5.98, 5.96, 30.5], [-2.81, 7.57, 28.44], [-2.79, 7.58, 26.59], [-0.28, 6.85, 26.48]], "relaxed_positions_A": [[-5.99, 2.0, 6.6], [-0.25, 2.0, 6.72], [-7.75, 5.99, 6.72], [-4.0, 3.99, 8.18], [-0.0, 3.99, 8.19], [-5.99, 3.98, 9.61], [-2.0, 4.0, 9.61], [-5.99, 2.0, 11.03], [-5.99, 5.99, 11.03], [0.0, 2.0, 12.44], [0.0, 5.99, 12.44], [-3.99, 3.99, 13.85], [0.0, 3.99, 13.85], [-5.99, 3.99, 15.26], [-2.0, 3.99, 15.26], [-2.0, 5.99, 16.67], [-2.0, 2.0, 16.67], [0.0, 2.0, 18.08], [0.0, 5.99, 18.08], [-4.01, 3.99, 19.49], [-7.95, 3.98, 19.49], [-5.98, 3.96, 20.95], [-1.99, 3.95, 20.84], [-2.0, 5.98, 22.15], [-1.99, 1.99, 22.3], [-0.08, 2.16, 23.84], [-0.07, 6.31, 23.64], [-0.81, 4.33, 24.72], [-2.0, 5.99, 6.6], [-4.24, 5.99, 6.72], [-3.75, 2.0, 6.72], [-0.0, 7.98, 8.18], [-4.0, 0.0, 8.19], [-2.0, 7.97, 9.61], [-5.99, 0.01, 9.61], [-2.0, 5.99, 11.03], [-2.0, 2.0, 11.03], [-3.99, 5.99, 12.44], [-3.99, 2.0, 12.44], [0.0, 0.0, 13.85], [-3.99, 0.0, 13.85], [-2.0, 7.98, 15.26], [-5.99, 0.0, 15.26], [-5.99, 2.0, 16.67], [-5.99, 5.99, 16.67], [-3.99, 5.99, 18.08], [-3.99, 2.0, 18.08], [-7.96, 0.0, 19.49], [-4.02, 0.01, 19.49], [-2.0, 0.03, 20.84], [-5.99, 0.03, 20.95], [-5.98, 1.99, 22.44], [-5.99, 5.98, 22.32], [-3.93, 5.65, 23.63], [-3.9, 1.82, 23.84], [-3.19, 7.63, 24.72], [-1.19, 4.37, 49.43], [-6.78, 3.57, 49.19], [-6.78, 3.57, 47.37], [-6.78, 3.57, 45.55], [-1.2, 4.37, 45.34], [-6.79, 3.57, 43.18], [-4.39, 2.77, 42.97], [-1.2, 4.37, 41.14], [-1.2, 4.37, 39.32], [-6.79, 3.57, 39.1], [-1.2, 4.37, 36.92], [-6.79, 3.57, 36.71], [-6.79, 3.57, 34.88], [-6.79, 3.57, 33.06], [-1.2, 4.37, 32.84], [-6.77, 3.57, 30.68], [-4.38, 2.77, 30.56], [-1.19, 4.37, 28.46], [-1.22, 4.38, 26.6], [-6.65, 3.5, 26.56], [-5.98, 5.97, 49.43], [-3.59, 5.17, 49.19], [-3.59, 5.17, 47.37], [-3.59, 5.17, 45.55], [-5.99, 5.96, 45.34], [-3.59, 5.17, 43.18], [-1.2, 4.37, 42.97], [-5.99, 5.97, 41.14], [-5.99, 5.97, 39.32], [-3.59, 5.17, 39.1], [-5.99, 5.97, 36.92], [-3.59, 5.17, 36.71], [-3.59, 5.17, 34.88], [-3.59, 5.17, 33.06], [-5.99, 5.97, 32.84], [-3.6, 5.17, 30.64], [-1.2, 4.37, 30.29], [-5.99, 5.97, 28.69], [-5.99, 5.97, 26.89], [-3.71, 5.1, 26.49], [-7.58, 1.18, 49.43], [-5.19, 0.38, 49.19], [-5.19, 0.38, 47.37], [-5.19, 0.38, 45.55], [-7.58, 1.18, 45.34], [-5.19, 0.38, 43.18], [-2.79, 7.56, 42.97], [-7.58, 1.18, 41.14], [-7.58, 1.18, 39.32], [-5.19, 0.38, 39.1], [-7.58, 1.18, 36.92], [-5.19, 0.38, 36.71], [-5.19, 0.38, 34.88], [-5.19, 0.38, 33.06], [-7.58, 1.18, 32.84], [-5.2, 0.38, 30.68], [-2.79, 7.57, 30.29], [-7.6, 1.19, 28.75], [-7.6, 1.21, 26.96], [-5.33, 0.46, 26.56], [-4.38, 2.77, 49.43], [-1.99, 1.98, 49.19], [-1.99, 1.98, 47.37], [-2.0, 1.97, 45.55], [-4.39, 2.77, 45.34], [-2.0, 1.97, 43.18], [-7.58, 1.18, 42.97], [-4.39, 2.77, 41.14], [-4.39, 2.77, 39.32], [-2.0, 1.97, 39.1], [-4.39, 2.77, 36.92], [-2.0, 1.97, 36.71], [-2.0, 1.97, 34.88], [-2.0, 1.97, 33.06], [-4.39, 2.77, 32.84], [-2.0, 1.97, 30.65], [-7.59, 1.17, 30.56], [-4.38, 2.76, 28.75], [-4.38, 2.76, 26.96], [-2.0, 1.98, 26.41], [-2.79, 7.56, 49.43], [-0.4, 6.76, 49.19], [-0.4, 6.77, 47.37], [-0.4, 6.76, 45.55], [-2.79, 7.56, 45.34], [-0.4, 6.76, 43.18], [-5.99, 5.97, 42.97], [-2.79, 7.56, 41.14], [-2.79, 7.56, 39.32], [-0.4, 6.76, 39.1], [-2.79, 7.56, 36.92], [-0.4, 6.76, 36.71], [-0.4, 6.76, 34.88], [-0.4, 6.76, 33.06], [-2.79, 7.56, 32.84], [-0.39, 6.77, 30.64], [-5.99, 5.97, 30.51], [-2.81, 7.58, 28.46], [-2.78, 7.57, 26.6], [-0.29, 6.85, 26.49]], "largest_force_eV_per_A": 0.032}, "notes_on_the_results": {"warnings": ["ZnSe's bare levels, and so the dipole, are those of its partly filled plane, and may be far from a real surface's. So may the line-up, where the crystals hardly bond.", "Alone, the slab of ZnSe has rearranged, moving an atom of Zn by 1.2 Å. Its bare levels are that slab's, and the work is measured against it."]}, "run_times": ["structure search with the learned potential PET-MAD and D3 (156 atoms): 329 s on 16 vCPUs (AMD EPYC).", "r²SCAN+rVV10 potentials and edges of a bulk crystal in our DFT code, 2 runs (2 to 5 atoms): 5 to 7 s each on 16 vCPUs (Intel Xeon).", "HSE06 band edges of a bulk crystal in our DFT code, 2 runs (2 to 5 atoms): 6 s each on 16 vCPUs (AMD EPYC).", "r²SCAN+rVV10 relaxation of a slab in our DFT code, 5 runs (56 to 156 atoms): 44 to 1,459 s each on 16 vCPUs (Intel Xeon).", "r²SCAN+rVV10 single point of a slab in our DFT code, 5 runs (56 to 156 atoms): 88 to 750 s each on 16 vCPUs (AMD EPYC, Intel Xeon)."]}